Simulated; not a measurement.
{"material": "Pnma PtSi(100) on Pnma Sb₂S₃(100)", "family": "metals on semiconductors and insulators", "design": {"substrate": "Sb2S3", "film": "PtSi", "fit": 1}, "method": "One abrupt interface between two stoichiometric slabs in vacuum, at 0 K, with the film strained to the substrate. Indices are on the axes of each space group's standard setting. Each crystal was relaxed beforehand in r²SCAN+rVV10 in VASP. The learned potential PET-MAD ranked its faces and endings, and with D3 chose the arrangement, and but for magnetic metals and some other magnets set the film's thinning and inner displacements and each slab's far face, which DFT holds as they are. r²SCAN+rVV10 in our DFT code (PAW, 480 eV, dipole correction) relaxed up to 6 Å on each side of the interface, and the same atoms of each slab alone, for up to three pairs of endings. The values are those of the pair with the highest work of separation less the cost of its two cuts, which is the potential's less what the bare slabs gain in DFT. Band edges are those of the unstrained bulk crystals in HSE06, plus any spin–orbit shift from r²SCAN in VASP, lined up by the atoms' potentials in each slab's middle, and followed to the interface along any field there.", "check_against_measurements": {"summary": "The barriers were compared with published measurements on 249 pairs, whatever face was measured and with a pair's two barriers related by its measured gap, and were 0.45 eV off for electrons and 0.53 for holes (root mean square), with the largest misses on wide gaps. Their differences between two substrates under one metal beat predicting none, though for electrons only narrowly without the gaps of over 5 eV, but those between two metals on one substrate didn't: they were 0.44 eV off against 0.38, though 70% of those measured at 0.2 eV or more had the right sign. The works were compared with those of 62 pairs, mostly from liquid drops on ceramics or glass and then raised by 28% (the median by which the solid metals' calculated surface energies exceed their liquids' measured surface tensions), and were 0.76 J/m² too high on average, most of all on nitrides, SiC and diamond, and their differences were worse than predicting none (1.04 against 0.54 J/m²). The dipole is unchecked. Where two metals' barriers were calculated to differ by 0.65 eV or more, the measured difference was typically a third of that, so a ranking of metals is the calculation's, and may not hold in real contacts. The 25 electron barriers that were calculated at 0.6 eV or less, with 1.5 eV or more for holes, were 0.5 eV too low on average. About a fifth of the library was added after this comparison: most of its magnets, ordered alloys and semimetals, every crystal of over 24 atoms, and those with Pr, Nd or a noble gas. Eleven electron barriers with those metals, seven of them Cr's, were then 0.77 eV off, or 0.43 without Cr on BN, which was 2.2 eV too low. Three more were stopped unfinished.", "properties": {"electron barrier": {"bar": "missed, with an error in a change of substrate of 0.63 eV, against a bar of 0.40 and 1.31 for predicting no change", "least_change_taken_as_resolved": "0.65 eV"}, "hole barrier": {"bar": "missed, with an error in a change of substrate of 0.80 eV, against a bar of 0.40 and 1.71 for predicting no change", "least_change_taken_as_resolved": "0.8 eV"}}, "failed": {"a barrier's change between two metals on one substrate": "an error of 0.44 eV, against a bar of 0.40 and 0.38 for predicting no change", "work of separation": "an error in a change of 1.04 J/m², against a bar of 0.45 and 0.54 for predicting no change"}}, "known_limit": "Against measurements of liquid metals on crystals with a gap, this method's works of separation did worse than predicting no change. They are those of ideal, clean faces, and can be many times the measured ones, above all on diamond, SiC and nitrides.", "warnings": ["Nothing tests how far the two crystals would react in time, or whether this interface could be grown. Other faces, endings or oxygen contents can give very different values."], "caution": "Some of these results are doubtful; see the notes after them.", "substrate": {"formula": "Sb2S3", "space_group": "Pnma", "lattice_lengths_A": [11.443, 3.839, 11.22], "face": "(100)", "cells_in_the_ending": 1, "outer_planes_before_relaxing": "S, SbS at 0.8 Å, SbS at 1.9 Å, SbS at 2.8 Å", "on_the_relaxed_bare_face": "each element's outermost atom lies at a depth of 0.0 Å for S and 0.7 Å for Sb", "hse06_gap_eV": 1.78, "r2scan_rvv10_gap_without_spin_orbit_coupling_eV": 1.47, "spin_orbit_coupling_included": true, "bare_ionisation_energy_eV": 5.79, "bare_electron_affinity_eV": 4.0}, "film": {"formula": "PtSi", "space_group": "Pnma", "lattice_lengths_A": [5.611, 3.606, 5.932], "face": "(100)", "cells_in_the_ending": 1, "outer_planes_before_relaxing": "Si, Pt₂ at 1.0 Å, Si at 2.0 Å, Si at 2.8 Å", "on_the_relaxed_bare_face": "each element's outermost atom lies at a depth of 0.0 Å for Si and 0.8 Å for Pt", "note": "The lattice lengths are the unstrained crystal's, and the bare levels the strained film's.", "bare_work_function_eV": 5.04}, "fit": "6 cells of PtSi(100) on 3 of Sb₂S₃(100), with [010] along [001], in 129.2 Å² and 240 atoms; the film is strained by +3.7% and −2.9% in the plane and −0.3% along its normal", "values": {"electron_barrier_eV": 0.99, "hole_barrier_eV": 0.8, "work_of_separation_J_per_m2": 0.98, "shortest_distance_across_A": 2.08, "interface_dipole_eV": 0.05}, "standard_errors": {}, "definitions": {"electron_barrier_eV": "The substrate's conduction edge less the Fermi level.", "hole_barrier_eV": "The Fermi level less the substrate's valence edge.", "work_of_separation_J_per_m2": "The energy to part the interface into two relaxed slabs, with the film still strained.", "shortest_distance_across_A": "The shortest distance between an atom of the substrate and one of the film.", "interface_dipole_eV": "How far joining raises the film's levels against the substrate's, from where a common vacuum level puts them."}, "search": ["the learned potential PET-MAD, with D3's dispersion, relaxed 32 placings, and has a work of separation of 0.99 J/m² for this one", "Sb₂S₃ ends, before relaxing and in one cell of its face, in S, SbS at 0.8 Å, SbS at 1.9 Å, SbS at 2.8 Å", "PtSi ends, before relaxing and in one cell of its face, in Si, Pt₂ at 1.0 Å, Si at 2.0 Å, Si at 2.8 Å"], "other_endings": [], "bonding": "shortest distance across 2.08 Å (Si–S, the film's atom first); contacts within 1.17 times their covalent radii and 0.7 Å of both atoms' shortest: Si–S 3.1 per nm² at 2.08–2.18 Å, Pt–S 0.8 per nm² at 2.41 Å, Si–Sb 1.5 per nm² at 2.57–2.71 Å, Pt–Sb 2.3 per nm² at 2.63–2.88 Å", "structure": {"cell_A": [[0.0, 11.22, 0.0], [-11.517, 0.0, 0.0], [0.0, 0.0, 50.4]], "symbols": "S Sb S S Sb Sb S S Sb S S Sb S S Sb Sb S S Sb S S Sb S S Sb Sb S S Sb S S Sb S S Sb Sb S S Sb S S Sb S S Sb Sb S S Sb S S Sb S S Sb Sb S S Sb S S Sb S S Sb Sb S S Sb S S Sb S S Sb Sb S S Sb S S Sb S S Sb Sb S S Sb S S Sb S S Sb Sb S S Sb S S Sb S S Sb Sb S S Sb S S Sb S S Sb Sb S S Sb S Si Pt Pt Si Si Pt Pt Si Si Pt Pt Si Si Pt Pt Si Si Pt Pt Si Si Pt Pt Si Si Pt Pt Si Si Pt Pt Si Si Pt Pt Si Si Pt Pt Si Si Pt Pt Si Si Pt Pt Si Si Pt Pt Si Si Pt Pt Si Si Pt Pt Si Si Pt Pt Si Si Pt Pt Si Si Pt Pt Si Si Pt Pt Si Si Pt Pt Si Si Pt Pt Si Si Pt Pt Si Si Pt Pt Si Si Pt Pt Si Si Pt Pt Si Si Pt Pt Si Si Pt Pt Si Si Pt Pt Si Si Pt Pt Si Si Pt Pt Si", "substrate_atoms": 120, "positions_from_the_learned_potential_A": [[-6.73, 2.08, 6.88], [-4.81, 0.43, 7.57], [-4.81, 4.95, 7.62], [-6.72, 9.77, 8.7], [-6.73, 3.83, 8.81], [-4.8, 7.6, 9.56], [-4.8, 1.31, 9.84], [-6.72, 6.25, 10.59], [-6.73, 10.8, 10.93], [-4.8, 9.02, 11.61], [-6.72, 3.47, 12.61], [-4.8, 5.22, 13.26], [-4.8, 0.68, 13.54], [-6.72, 6.98, 14.39], [-6.72, 1.95, 14.63], [-4.8, 9.27, 15.29], [-4.8, 4.24, 15.53], [-6.72, 10.54, 16.38], [-6.72, 6.0, 16.65], [-4.8, 7.75, 17.3], [-6.72, 2.14, 18.33], [-4.8, 0.39, 18.99], [-4.8, 4.93, 19.26], [-6.72, 9.85, 20.11], [-6.72, 3.66, 20.35], [-4.8, 7.56, 21.01], [-4.8, 1.37, 21.25], [-6.72, 6.29, 22.1], [-6.72, 10.83, 22.37], [-4.8, 9.08, 23.02], [-6.85, 3.29, 23.93], [-4.7, 5.54, 24.72], [-4.8, 0.57, 25.11], [-6.25, 7.3, 25.99], [-6.63, 2.02, 26.02], [-4.47, 8.31, 27.31], [-4.89, 4.11, 26.8], [-6.54, 10.65, 28.23], [-6.71, 5.29, 28.34], [-4.95, 6.95, 29.32], [-2.89, 2.08, 6.88], [-0.97, 0.43, 7.57], [-0.97, 4.95, 7.62], [-2.88, 9.77, 8.7], [-2.89, 3.83, 8.81], [-0.96, 7.6, 9.56], [-0.96, 1.31, 9.84], [-2.88, 6.25, 10.59], [-2.89, 10.8, 10.93], [-0.97, 9.02, 11.61], [-2.88, 3.47, 12.61], [-0.96, 5.22, 13.26], [-0.96, 0.68, 13.54], [-2.88, 6.98, 14.39], [-2.88, 1.95, 14.63], [-0.96, 9.27, 15.29], [-0.96, 4.24, 15.53], [-2.88, 10.54, 16.38], [-2.88, 6.0, 16.65], [-0.96, 7.75, 17.3], [-2.88, 2.14, 18.33], [-0.96, 0.39, 18.99], [-0.96, 4.93, 19.26], [-2.88, 9.85, 20.11], [-2.88, 3.66, 20.35], [-0.96, 7.56, 21.01], [-0.96, 1.37, 21.25], [-2.88, 6.29, 22.1], [-2.88, 10.83, 22.37], [-0.96, 9.08, 23.02], [-2.9, 3.49, 24.02], [-0.98, 5.33, 24.74], [-0.93, 0.65, 25.13], [-2.88, 6.92, 25.71], [-2.98, 2.06, 26.0], [-0.7, 9.76, 27.06], [-0.98, 4.11, 26.9], [-2.0, 0.03, 28.52], [-3.29, 3.54, 29.53], [-1.2, 7.47, 28.57], [-10.57, 2.08, 6.88], [-8.65, 0.43, 7.57], [-8.65, 4.95, 7.62], [-10.56, 9.77, 8.7], [-10.56, 3.83, 8.81], [-8.64, 7.6, 9.56], [-8.64, 1.31, 9.84], [-10.56, 6.25, 10.59], [-10.57, 10.8, 10.93], [-8.64, 9.02, 11.61], [-10.56, 3.47, 12.61], [-8.64, 5.22, 13.26], [-8.64, 0.68, 13.54], [-10.56, 6.98, 14.39], [-10.56, 1.95, 14.63], [-8.64, 9.27, 15.29], [-8.64, 4.24, 15.53], [-10.56, 10.54, 16.38], [-10.56, 6.0, 16.65], [-8.64, 7.75, 17.3], [-10.56, 2.14, 18.33], [-8.64, 0.39, 18.99], [-8.64, 4.93, 19.26], [-10.56, 9.85, 20.11], [-10.56, 3.66, 20.35], [-8.64, 7.56, 21.01], [-8.64, 1.37, 21.25], [-10.56, 6.29, 22.1], [-10.56, 10.83, 22.37], [-8.64, 9.08, 23.02], [-10.52, 3.38, 24.06], [-8.64, 4.94, 24.6], [-8.67, 0.58, 25.17], [-10.66, 6.87, 25.84], [-10.64, 2.07, 26.22], [-8.43, 9.76, 26.76], [-8.69, 4.05, 26.94], [-10.23, 10.58, 28.25], [-10.77, 5.78, 28.02], [-8.57, 7.37, 28.31], [-0.1, 1.81, 43.52], [-10.39, 3.68, 42.75], [-8.11, 1.81, 42.65], [-6.91, 3.68, 41.85], [-9.83, 1.82, 40.95], [-11.13, 3.69, 39.94], [-7.57, 1.82, 39.84], [-8.84, 3.69, 39.0], [-0.15, 1.82, 38.09], [-10.4, 3.68, 37.16], [-8.2, 1.81, 37.09], [-6.93, 3.67, 36.15], [-9.75, 1.84, 35.24], [-11.04, 3.73, 34.4], [-7.46, 1.83, 34.23], [-8.75, 3.67, 33.36], [-0.23, 1.74, 32.42], [-10.37, 3.48, 31.61], [-8.17, 1.56, 31.25], [-7.1, 3.64, 30.6], [-5.86, 1.81, 43.52], [-4.63, 3.68, 42.75], [-2.35, 1.81, 42.65], [-1.15, 3.68, 41.85], [-4.07, 1.82, 40.95], [-5.37, 3.69, 39.94], [-1.81, 1.82, 39.84], [-3.08, 3.69, 39.0], [-5.91, 1.82, 38.09], [-4.64, 3.68, 37.16], [-2.45, 1.81, 37.09], [-1.17, 3.67, 36.15], [-4.05, 1.83, 35.27], [-5.29, 3.73, 34.42], [-1.74, 1.83, 34.31], [-3.05, 3.69, 33.38], [-6.01, 1.68, 32.27], [-4.81, 3.64, 31.67], [-2.5, 1.8, 31.55], [-0.97, 3.6, 30.63], [-0.1, 5.55, 43.52], [-10.39, 7.42, 42.75], [-8.11, 5.55, 42.65], [-6.91, 7.42, 41.85], [-9.83, 5.56, 40.95], [-11.13, 7.43, 39.94], [-7.57, 5.56, 39.84], [-8.84, 7.43, 39.0], [-0.15, 5.56, 38.09], [-10.4, 7.42, 37.16], [-8.2, 5.55, 37.09], [-6.93, 7.41, 36.15], [-9.78, 5.57, 35.28], [-11.04, 7.47, 34.46], [-7.48, 5.58, 34.33], [-8.76, 7.44, 33.43], [-0.11, 5.42, 32.4], [-10.5, 7.41, 31.75], [-8.32, 5.49, 31.55], [-8.54, 7.51, 30.39], [-5.86, 5.55, 43.52], [-4.63, 7.42, 42.75], [-2.35, 5.55, 42.65], [-1.15, 7.42, 41.85], [-4.07, 5.56, 40.95], [-5.37, 7.43, 39.94], [-1.81, 5.56, 39.84], [-3.08, 7.43, 39.0], [-5.91, 5.56, 38.09], [-4.64, 7.42, 37.16], [-2.45, 5.55, 37.09], [-1.17, 7.41, 36.15], [-4.02, 5.59, 35.27], [-5.29, 7.46, 34.37], [-1.72, 5.57, 34.29], [-2.98, 7.42, 33.35], [-6.06, 5.58, 32.33], [-4.62, 7.33, 31.63], [-2.38, 5.43, 31.5], [-1.21, 7.4, 30.71], [-0.1, 9.29, 43.52], [-10.39, 11.16, 42.75], [-8.11, 9.29, 42.65], [-6.91, 11.16, 41.85], [-9.83, 9.3, 40.95], [-11.13, 11.17, 39.94], [-7.57, 9.3, 39.84], [-8.84, 11.17, 39.0], [-0.15, 9.3, 38.09], [-10.4, 11.16, 37.16], [-8.2, 9.29, 37.09], [-6.93, 11.15, 36.15], [-9.76, 9.35, 35.25], [-11.03, 11.22, 34.38], [-7.47, 9.33, 34.27], [-8.81, 0.01, 33.27], [-0.24, 9.32, 32.38], [-10.64, 11.16, 31.45], [-8.26, 9.48, 31.52], [-6.88, 10.99, 30.36], [-5.86, 9.29, 43.52], [-4.63, 11.16, 42.75], [-2.35, 9.29, 42.65], [-1.15, 11.16, 41.85], [-4.07, 9.3, 40.95], [-5.37, 11.17, 39.94], [-1.81, 9.3, 39.84], [-3.08, 11.17, 39.0], [-5.91, 9.3, 38.09], [-4.64, 11.16, 37.16], [-2.45, 9.29, 37.09], [-1.17, 11.15, 36.15], [-4.03, 9.32, 35.26], [-5.29, 11.2, 34.39], [-1.71, 9.34, 34.34], [-3.05, 11.16, 33.31], [-6.0, 9.18, 32.25], [-4.73, 11.04, 31.55], [-2.5, 9.22, 31.55], [-1.4, 11.12, 30.59]], "relaxed_positions_A": [[-6.73, 2.08, 6.88], [-4.81, 0.43, 7.57], [-4.81, 4.95, 7.62], [-6.72, 9.77, 8.7], [-6.73, 3.83, 8.81], [-4.8, 7.6, 9.56], [-4.8, 1.31, 9.84], [-6.72, 6.25, 10.59], [-6.73, 10.8, 10.93], [-4.8, 9.02, 11.61], [-6.72, 3.47, 12.61], [-4.8, 5.22, 13.26], [-4.8, 0.68, 13.54], [-6.72, 6.98, 14.39], [-6.72, 1.95, 14.63], [-4.8, 9.27, 15.29], [-4.8, 4.24, 15.53], [-6.72, 10.54, 16.38], [-6.72, 6.0, 16.65], [-4.8, 7.75, 17.3], [-6.72, 2.14, 18.33], [-4.8, 0.39, 18.99], [-4.8, 4.93, 19.26], [-6.72, 9.85, 20.11], [-6.72, 3.66, 20.35], [-4.8, 7.56, 21.01], [-4.8, 1.37, 21.25], [-6.72, 6.29, 22.1], [-6.72, 10.83, 22.37], [-4.8, 9.08, 23.02], [-6.82, 3.34, 23.94], [-4.77, 5.66, 24.77], [-4.79, 0.54, 25.09], [-6.24, 7.43, 26.01], [-6.63, 2.02, 26.0], [-4.4, 8.26, 27.39], [-4.89, 4.19, 26.83], [-6.47, 10.65, 28.29], [-6.64, 5.24, 28.38], [-4.73, 6.74, 29.35], [-2.89, 2.08, 6.88], [-0.97, 0.43, 7.57], [-0.97, 4.95, 7.62], [-2.88, 9.77, 8.7], [-2.89, 3.83, 8.81], [-0.96, 7.6, 9.56], [-0.96, 1.31, 9.84], [-2.88, 6.25, 10.59], [-2.89, 10.8, 10.93], [-0.97, 9.02, 11.61], [-2.88, 3.47, 12.61], [-0.96, 5.22, 13.26], [-0.96, 0.68, 13.54], [-2.88, 6.98, 14.39], [-2.88, 1.95, 14.63], [-0.96, 9.27, 15.29], [-0.96, 4.24, 15.53], [-2.88, 10.54, 16.38], [-2.88, 6.0, 16.65], [-0.96, 7.75, 17.3], [-2.88, 2.14, 18.33], [-0.96, 0.39, 18.99], [-0.96, 4.93, 19.26], [-2.88, 9.85, 20.11], [-2.88, 3.66, 20.35], [-0.96, 7.56, 21.01], [-0.96, 1.37, 21.25], [-2.88, 6.29, 22.1], [-2.88, 10.83, 22.37], [-0.96, 9.08, 23.02], [-2.94, 3.5, 24.03], [-1.01, 5.28, 24.71], [-0.98, 0.63, 25.13], [-2.88, 6.99, 25.72], [-2.97, 2.02, 25.98], [-0.53, 9.82, 27.15], [-1.0, 4.15, 26.91], [-1.96, 0.05, 28.51], [-3.28, 3.5, 29.6], [-1.14, 7.54, 28.58], [-10.57, 2.08, 6.88], [-8.65, 0.43, 7.57], [-8.65, 4.95, 7.62], [-10.56, 9.77, 8.7], [-10.56, 3.83, 8.81], [-8.64, 7.6, 9.56], [-8.64, 1.31, 9.84], [-10.56, 6.25, 10.59], [-10.57, 10.8, 10.93], [-8.64, 9.02, 11.61], [-10.56, 3.47, 12.61], [-8.64, 5.22, 13.26], [-8.64, 0.68, 13.54], [-10.56, 6.98, 14.39], [-10.56, 1.95, 14.63], [-8.64, 9.27, 15.29], [-8.64, 4.24, 15.53], [-10.56, 10.54, 16.38], [-10.56, 6.0, 16.65], [-8.64, 7.75, 17.3], [-10.56, 2.14, 18.33], [-8.64, 0.39, 18.99], [-8.64, 4.93, 19.26], [-10.56, 9.85, 20.11], [-10.56, 3.66, 20.35], [-8.64, 7.56, 21.01], [-8.64, 1.37, 21.25], [-10.56, 6.29, 22.1], [-10.56, 10.83, 22.37], [-8.64, 9.08, 23.02], [-10.58, 3.39, 24.06], [-8.67, 4.97, 24.62], [-8.69, 0.63, 25.19], [-10.64, 6.84, 25.77], [-10.63, 2.09, 26.23], [-8.41, 9.8, 26.91], [-8.73, 4.04, 26.93], [-10.14, 10.76, 28.42], [-10.75, 5.8, 27.97], [-8.63, 7.49, 28.31], [-0.06, 1.82, 43.56], [-10.35, 3.69, 42.8], [-8.06, 1.82, 42.7], [-6.87, 3.69, 41.9], [-9.79, 1.82, 41.0], [-11.09, 3.69, 39.99], [-7.52, 1.82, 39.89], [-8.79, 3.69, 39.04], [-0.11, 1.82, 38.14], [-10.36, 3.69, 37.2], [-8.16, 1.82, 37.13], [-6.89, 3.68, 36.19], [-9.7, 1.89, 35.28], [-10.99, 3.8, 34.47], [-7.42, 1.85, 34.3], [-8.68, 3.7, 33.38], [-0.16, 1.66, 32.49], [-10.39, 3.47, 31.72], [-8.1, 1.62, 31.22], [-6.95, 3.61, 30.52], [-5.81, 1.82, 43.56], [-4.59, 3.69, 42.8], [-2.3, 1.82, 42.7], [-1.11, 3.69, 41.9], [-4.03, 1.82, 41.0], [-5.33, 3.69, 39.99], [-1.77, 1.82, 39.89], [-3.04, 3.69, 39.04], [-5.87, 1.82, 38.14], [-4.6, 3.69, 37.2], [-2.4, 1.82, 37.13], [-1.13, 3.68, 36.19], [-3.99, 1.86, 35.32], [-5.23, 3.76, 34.5], [-1.69, 1.87, 34.39], [-2.99, 3.72, 33.44], [-6.0, 1.67, 32.36], [-4.75, 3.61, 31.78], [-2.44, 1.75, 31.62], [-0.94, 3.55, 30.65], [-0.06, 5.56, 43.56], [-10.35, 7.43, 42.8], [-8.06, 5.56, 42.7], [-6.87, 7.43, 41.9], [-9.79, 5.56, 41.0], [-11.09, 7.43, 39.99], [-7.52, 5.56, 39.89], [-8.79, 7.43, 39.04], [-0.11, 5.56, 38.14], [-10.36, 7.43, 37.2], [-8.16, 5.56, 37.13], [-6.89, 7.42, 36.19], [-9.72, 5.62, 35.32], [-10.98, 7.52, 34.52], [-7.42, 5.61, 34.36], [-8.72, 7.46, 33.47], [-0.08, 5.42, 32.49], [-10.46, 7.38, 31.82], [-8.26, 5.41, 31.47], [-8.55, 7.49, 30.39], [-5.81, 5.56, 43.56], [-4.59, 7.43, 42.8], [-2.3, 5.56, 42.7], [-1.11, 7.43, 41.9], [-4.03, 5.56, 41.0], [-5.33, 7.43, 39.99], [-1.77, 5.56, 39.89], [-3.04, 7.43, 39.04], [-5.87, 5.56, 38.14], [-4.6, 7.43, 37.2], [-2.4, 5.56, 37.13], [-1.13, 7.42, 36.19], [-3.98, 5.62, 35.31], [-5.22, 7.49, 34.43], [-1.68, 5.63, 34.35], [-2.96, 7.45, 33.39], [-6.07, 5.54, 32.33], [-4.62, 7.28, 31.7], [-2.31, 5.4, 31.53], [-1.16, 7.39, 30.71], [-0.06, 9.3, 43.56], [-10.35, 11.17, 42.8], [-8.06, 9.3, 42.7], [-6.87, 11.17, 41.9], [-9.79, 9.3, 41.0], [-11.09, 11.17, 39.99], [-7.52, 9.3, 39.89], [-8.79, 11.17, 39.04], [-0.11, 9.3, 38.14], [-10.36, 11.17, 37.2], [-8.16, 9.3, 37.13], [-6.89, 11.16, 36.19], [-9.72, 9.41, 35.3], [-10.98, 11.28, 34.43], [-7.43, 9.35, 34.35], [-8.78, 0.04, 33.27], [-0.17, 9.31, 32.47], [-10.61, 11.11, 31.42], [-8.21, 9.42, 31.61], [-6.86, 10.97, 30.41], [-5.81, 9.3, 43.56], [-4.59, 11.17, 42.8], [-2.3, 9.3, 42.7], [-1.11, 11.17, 41.9], [-4.03, 9.3, 41.0], [-5.33, 11.17, 39.99], [-1.77, 9.3, 39.89], [-3.04, 11.17, 39.04], [-5.87, 9.3, 38.14], [-4.6, 11.17, 37.2], [-2.4, 9.3, 37.13], [-1.13, 11.16, 36.19], [-3.98, 9.35, 35.3], [-5.23, 11.23, 34.46], [-1.67, 9.39, 34.4], [-3.0, 11.19, 33.35], [-5.98, 9.13, 32.32], [-4.74, 11.01, 31.66], [-2.41, 9.16, 31.62], [-1.42, 11.07, 30.6]], "largest_force_eV_per_A": 0.107}, "notes_on_the_results": {"warnings": ["The joined cell has rearranged, moving an atom of Sb in Sb₂S₃ by 2.9 Å and an atom of Si in PtSi by 1.7 Å, and another search could end elsewhere.", "The crystals have begun to react or mix, and the values include that. These atoms have lost at least half of their shortest bonds to their own crystal, and are bonded to the other: 1 S of Sb₂S₃ (from Sb to Si) and 1 Sb of Sb₂S₃ (from S to Si)."]}, "run_times": ["structure search with the learned potential PET-MAD and D3 (240 atoms): 859 s on 16 vCPUs (AMD EPYC).", "r²SCAN+rVV10 potentials and edges of a bulk crystal in our DFT code (20 atoms): 6 s on 16 vCPUs (AMD EPYC).", "HSE06 band edges of a bulk crystal in our DFT code (20 atoms): 18 s on 16 vCPUs (AMD EPYC).", "r²SCAN+rVV10 relaxation of a slab in our DFT code, 3 runs (120 to 240 atoms): 108 to 1,791 s each on 16 vCPUs (AMD EPYC, Intel Xeon).", "r²SCAN+rVV10 single point of a slab in our DFT code (240 atoms): 634 s on 60 vCPUs (Intel Xeon).", "r²SCAN+rVV10 single point of a slab in our DFT code, 2 runs (120 atoms): 233 to 270 s each on 16 vCPUs (Intel Xeon)."]}